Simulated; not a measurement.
{"property": "nucleation of a metal on a surface: a small cluster, flat against heaped", "metal": "Rh", "atoms": 4, "substrate": "Si(111), with one CH₃ on each top Si atom", "series": ["Rh clusters on Si(111), with one CH₃ on each top Si atom, by the number of atoms", "Clusters of 4 atoms on Si(111), with one CH₃ on each top Si atom, by the metal", "Clusters of 4 Rh atoms, by the substrate"], "slab": "The slab was cut from the bulk crystal, with 3 bilayers and an H-capped back. The lowest bilayer and its H are held. Its cell has 99 atoms. A cluster on top may be only metastable, and bindings can't be compared between metals here.", "method": "Plane-wave PAW DFT, with a dipole correction, a 2×2 k-mesh and 0.03 eV of Gaussian smearing, from which the energies are extrapolated to none. r²SCAN+rVV10 (cutoff 510 eV) chose the structures. PBEsol (510 eV) and rev-vdW-DF2 (510 eV) relaxed those again wherever they give a value, with no wider search. All are on r²SCAN+rVV10's lattice. HSE06+D3(BJ) (510 eV) gives single points on r²SCAN+rVV10's structures. In the DFT code each final energy had a search for lower electronic states with collinear spins, which doesn't try every magnetic order. There is no spin–orbit, zero-point or thermal term, and no vibrations were calculated. The free atom is in each method's lowest state, which needn't be the real atom's.", "search": "The learned potentials PET-MAD-S v1.6.0 and PET-OMat-S v1.0.0 (with D3) and a third one relaxed 522 random, grown and altered starts, some of them as deep as the lone adatom, and any that split or came within 4.3 Å of its periodic image was dropped. r²SCAN+rVV10 at 450 eV on a 1×1 k-mesh shifted off Γ began to relax 40 of their low structures, and went on with 18, of which 5 had the full settings. A potential also chose some of the relaxations' steps, but every structure here ends on DFT's own forces (at most 0.06 eV/Å, or 0.08 in the other relaxed methods).", "definitions": "A cluster is heaped if an atom sits on top of others, or stands over 1.2 Å above one and clearly further from the slab, so an upright one counts. Any other is called flat, and can be tilted, puckered or even three-dimensional. Either may be a saddle. One under which a bond of the slab has parted counts apart, as reacted. Reactions, alloying and defects weren't searched for. But for their difference, the energies are of the lower of flat and heaped, and a positive binding is a gain.", "known_errors": "This method missed our own marks against measurements. In r²SCAN+rVV10, dimers' binding on metals had a median error of 47% (0.09 eV; always guessing the measured median gives 34%), too strong in 6 of 14, with the right sign in 10 of 11 changes over 0.1 eV. Lone atoms' binding, nearly all on metals, had a median error of 26% (0.53 eV; always guessing the measured median gives 15%), too strong in 21 of 26, with the right sign in 48 of 62 changes over 0.1 eV. Whether the flat cluster of six is the lower gave the observed wetting in 50 of 59 pairs, and wrongly said 'wets' in 9 and 'does not wet' in 0, while guessing that metals alone are wetted gets 50. No nitride, silica or passivated face was among these. A search of twice the effort from another seed, on 25 random pairs of this sort, ended over 0.1 eV lower for 8 of 129 structures and as much higher for 1 (by at most 1.2 eV, or 11% of that one's binding against free atoms). It found 6 forms that the first hadn't, and missed 3. With a denser mesh (and a metal one layer thicker) or a wider sheet, the binding per atom of 12 clusters of four against free atoms moved by at most 0.09 eV (2%). Heaped less flat moved by at most 0.11 eV (10% of its mean size), but for one case whose new search missed the lowest heap, by 2.0 eV.", "doubts": ["Some of these results are doubtful; see the notes after them."], "note": "Its flat form's atoms differ in height by 1.8 Å, so that form isn't a level layer.", "energies_eV": {"binding per atom, against lone adatoms": {"r²SCAN+rVV10": 0.86, "PBEsol": 0.82, "rev-vdW-DF2": 0.88, "HSE06+D3(BJ)": 0.98}, "binding of the last atom, against a lone adatom": {"r²SCAN+rVV10": 1.5, "PBEsol": 1.43, "rev-vdW-DF2": 1.53}, "energy per atom over the bulk metal": {"r²SCAN+rVV10": 0.23, "PBEsol": -0.08, "rev-vdW-DF2": 0.32}, "binding per atom, against free atoms": {"r²SCAN+rVV10": 5.56, "PBEsol": 6.75, "rev-vdW-DF2": 5.79, "HSE06+D3(BJ)": 5.22}, "binding against two clusters, of 2 and 2 atoms": {"r²SCAN+rVV10": 2.12, "rev-vdW-DF2": 2.15, "HSE06+D3(BJ)": 2.02}}, "agreement_on_the_sign": {"binding per atom, against lone adatoms": "all 4 methods agree"}, "reacted_over_the_lowest_intact_in_r²SCAN+rVV10_eV": 9.92, "structures_in_r²SCAN+rVV10": {"surface_cell_ang": [[11.53, 0.0], [-5.77, 9.99]], "flat": {"shape": "three-dimensional", "raised_atoms": 0, "distances_between_neighbours_ang": [2.79, 2.79, 2.79], "each_atom's_nearest_in_the_slab_ang": ["Si 2.36, Si 2.36, Si 2.40, Si 2.41, Si 2.48, Si 2.52", "Si 2.41, Si 2.41, Si 2.42, Si 2.57, Si 2.57, Si 2.58", "Si 2.36, Si 2.36, Si 2.40, Si 2.41, Si 2.48, Si 2.52", "Si 2.36, Si 2.36, Si 2.40, Si 2.41, Si 2.48, Si 2.52"], "heights_over_the_clean_slab's_highest_atom_but_H_ang": [-2.73, -4.53, -2.73, -2.73], "largest_move_of_a_slab_atom_but_H_ang": 0.36, "atoms'_Hirshfeld_moments_muB": [0.0, 0.0, 0.0, 0.0], "moment_of_the_cell_muB": 0.0, "highest_filled_and_lowest_empty_level_on_the_mesh_from_the_vacuum_eV": [-3.54, -3.4], "binding_within_the_cluster_lifted_off_and_frozen_eV": 5.48, "binding_of_that_frozen_cluster_to_the_slab_eV": 16.76, "distance_to_its_periodic_image_ang": 7.8, "atoms_from_its_middle_ang": ["Rh 1.84 -1.06 0.45", "Rh 0.00 0.00 -1.35", "Rh -1.84 -1.07 0.45", "Rh 0.00 2.13 0.45"], "nearest_slab_atoms_ang": ["Si 2.24 1.27 0.41", "Si -2.22 1.30 0.42", "Si -0.02 -2.57 0.41", "Si 0.00 0.00 1.49", "Si 0.04 4.53 0.55", "Si -3.94 -2.24 0.55", "Si 3.91 -2.30 0.55", "Si -2.03 1.19 -1.90", "Si 2.04 1.16 -1.90", "Si -0.01 -2.35 -1.90", "Si 3.90 -0.10 1.46", "Si -1.86 3.43 1.46", "Si -2.04 -3.33 1.46", "Si -3.89 0.02 1.43", "Si 1.93 -3.38 1.43", "Si 1.97 3.36 1.43", "Si -0.01 2.23 -2.64", "Si -1.92 -1.13 -2.64", "Si 1.94 -1.11 -2.64", "Si 0.02 4.44 -1.82", "Si -3.86 -2.21 -1.82", "Si 3.85 -2.24 -1.82"]}, "heaped": {"shape": "three-dimensional", "raised_atoms": 1, "distances_between_neighbours_ang": [2.42, 2.42, 2.42, 2.42, 2.42, 2.42], "each_atom's_nearest_in_the_slab_ang": ["H 4.23", "H 1.98, C 2.53", "H 1.97, C 2.52", "H 1.97, C 2.53"], "heights_over_the_clean_slab's_highest_atom_but_H_ang": [4.26, 2.28, 2.28, 2.28], "largest_move_of_a_slab_atom_but_H_ang": 0.2, "bader_charge_e": 0.05, "atoms'_Hirshfeld_moments_muB": [0.0, 0.0, 0.0, 0.0], "moment_of_the_cell_muB": 0.0, "highest_filled_and_lowest_empty_level_on_the_mesh_from_the_vacuum_eV": [-4.12, -3.48], "binding_within_the_cluster_lifted_off_and_frozen_eV": 9.17, "binding_of_that_frozen_cluster_to_the_slab_eV": 1.42, "distance_to_its_periodic_image_ang": 9.1, "atoms_from_its_middle_ang": ["Rh 0.00 0.00 1.48", "Rh 1.15 -0.79 -0.49", "Rh -1.26 -0.60 -0.50", "Rh 0.11 1.39 -0.49"], "nearest_slab_atoms_ang": ["H -1.73 -0.23 -2.38", "H 0.66 1.61 -2.37", "H 1.07 -1.39 -2.38", "H -1.48 -2.03 -2.41", "H 2.51 -0.27 -2.41", "H -1.02 2.31 -2.41", "C -2.09 -1.21 -2.80", "C 0.00 2.42 -2.80", "C 2.10 -1.21 -2.80", "H -3.14 -1.37 -2.53", "H 0.40 3.40 -2.53", "H 2.75 -2.04 -2.53", "H -3.14 1.48 -2.36", "H 0.29 -3.46 -2.36", "H 2.86 1.98 -2.36"]}, "reacted": {"shape": "three-dimensional", "distances_between_neighbours_ang": [2.44, 2.54, 2.54, 2.59, 2.62, 2.62], "each_atom's_nearest_in_the_slab_ang": ["H 1.72, C 2.45", "C 1.97", "H 1.93, H 2.18, C 2.44", "H 1.68, C 1.94"], "heights_over_the_clean_slab's_highest_atom_but_H_ang": [1.71, 0.6, 1.65, 3.2], "slab_bonds_parted": {"C–H": 1, "C–Si": 1}, "largest_move_of_a_slab_atom_but_H_ang": 2.43, "bader_charge_e": 0.34, "atoms'_Hirshfeld_moments_muB": [1.2, 0.8, 1.4, 0.3], "moment_of_the_cell_muB": 4.0, "highest_filled_and_lowest_empty_level_on_the_mesh_from_the_vacuum_eV": [-3.91, -3.71], "distance_to_its_periodic_image_ang": 9.1, "atoms_from_its_middle_ang": ["Rh -0.06 -1.55 -0.08", "Rh -0.84 0.66 -1.19", "Rh 1.45 0.35 -0.14", "Rh -0.55 0.54 1.41"], "nearest_slab_atoms_ang": ["H -1.09 -1.04 1.21", "H 2.78 -0.24 -1.42", "C -1.72 1.61 0.30", "H 1.39 -1.96 -1.39", "H -0.08 -3.06 -1.60", "H 2.66 1.62 -1.44", "Si -0.91 0.73 -3.56", "C 3.18 0.73 -1.82", "C 0.98 -2.88 -1.86", "H -1.41 2.66 0.43", "H -2.26 -1.78 -1.39", "H -2.80 1.45 0.41", "H -3.55 0.22 -1.58", "H -2.26 3.12 -1.51", "H 1.56 -3.73 -1.51", "H 4.22 0.80 -1.51", "H -0.02 3.75 -1.44", "H 1.70 3.42 -1.33", "H -2.37 -3.56 -1.37"]}}, "states_in_HSE06+D3(BJ)": {"flat": {"moment_of_the_cell_muB": 0.0, "highest_filled_and_lowest_empty_level_on_the_mesh_from_the_vacuum_eV": [-3.68, -3.33]}, "heaped": {"moment_of_the_cell_muB": 0.0, "highest_filled_and_lowest_empty_level_on_the_mesh_from_the_vacuum_eV": [-4.73, -3.31]}, "clean slab": {"band_edges_from_the_vacuum_on_a_3x3_mesh_through_Gamma_eV": [-4.23, -2.56]}}, "lone_adatom": {"binding_against_the_free_atom_eV": {"r²SCAN+rVV10": 4.7, "PBEsol": 5.94, "rev-vdW-DF2": 4.91, "HSE06+D3(BJ)": 4.24}, "in_r²SCAN+rVV10": {"each_atom's_nearest_in_the_slab_ang": ["Si 2.33, Si 2.33, Si 2.37, Si 2.39, Si 2.39, Si 2.46"], "heights_over_the_clean_slab's_highest_atom_but_H_ang": [-2.66], "largest_move_of_a_slab_atom_but_H_ang": 0.18, "atoms'_Hirshfeld_moments_muB": [0.1], "moment_of_the_cell_muB": 0.5, "work_function_eV": 3.54}}, "free_atom's_unpaired_electrons": {"r²SCAN+rVV10": 3.0, "PBEsol": 3.0, "rev-vdW-DF2": 3.0, "HSE06+D3(BJ)": 3.0}, "bulk_metal_cohesive_energy_eV": {"r²SCAN+rVV10": 5.79, "PBEsol": 6.67, "rev-vdW-DF2": 6.11}, "clean_slab_in_r²SCAN+rVV10": {"band_edges_from_the_vacuum_on_a_3x3_mesh_through_Gamma_eV": [-3.96, -2.72]}, "other_runs": "Those of the lone adatom, the clean slab and the other references are in this pair's record of two atoms, and each smaller cluster's in its own.", "notes_on_the_results": {"doubts": ["The lone adatom lies 2.7 Å below the slab's highest atom but H, and so in the surface or a hollow of it.", "An atom of the flat cluster of 3 lies 3.9 Å below the slab's highest atom but H, and so in the surface or a hollow of it.", "An atom of the flat cluster lies 4.5 Å below the slab's highest atom but H, and so in the surface or a hollow of it.", "The cluster that the energies use lies wholly beneath the slab's top layer, so they say nothing of how the metal binds to this surface or wets it.", "The flat cluster lies down in the surface or beneath it, and the heaped one higher, so heaped less flat compares two places, and isn't a preference of shape.", "With 4 Rh, a heaped structure that was about 11.0 eV lower on the rough settings didn't keep that form as it was relaxed further. So the heaped one that is left lies high, and the energies that would rest on it are left out."]}, "run_times": ["relaxations with a learned potential, and not DFT, 5 runs (103 atoms): 1 to 19 s each on one shared H100.", "search for a cluster's structures on the learned potential PET-MAD-S v1.6.0 (103 atoms): 1,043 s on 8 vCPUs (AMD EPYC).", "search for a cluster's structures on the learned potential PET-OMat-S v1.0.0 (103 atoms): 1,114 s on 8 vCPUs (AMD EPYC).", "r²SCAN+rVV10 points of a first look at a cluster, in the DFT code, 6 runs (103 atoms): 131 to 771 s each on 8 vCPUs (AMD EPYC, Intel Xeon).", "r²SCAN+rVV10 points of a first look at a cluster (first steps chosen on PET-OMat-S v1.0.0, corrected to them), in the DFT code, 12 runs (103 atoms): 133 to 439 s each on 8 vCPUs (AMD EPYC, Intel Xeon).", "r²SCAN+rVV10 points of a first look at a cluster (first steps chosen on PET-MAD-S v1.6.0, corrected to them), in the DFT code, 8 runs (103 atoms): 104 to 1,332 s each on 8 vCPUs (AMD EPYC, Intel Xeon).", "r²SCAN+rVV10 points that relax a cluster (first steps chosen on PET-OMat-S v1.0.0, corrected to them), in the DFT code, 4 runs (103 atoms): 27 to 1,792 s each on 8 vCPUs (AMD EPYC, Intel Xeon).", "r²SCAN+rVV10 points that relax a cluster (first steps chosen on PET-MAD-S v1.6.0, corrected to them), in the DFT code, 4 runs (103 atoms): 24 to 938 s each on 8 vCPUs (AMD EPYC).", "r²SCAN+rVV10 points that relax a cluster, in the DFT code, 4 runs (103 atoms): 17 to 1,377 s each on 8 vCPUs (AMD EPYC).", "r²SCAN+rVV10 points that relax a cluster, with the search for lower states, in the DFT code, 2 runs (103 atoms): 412 to 2,609 s each on 16 vCPUs (AMD EPYC, Intel Xeon).", "r²SCAN+rVV10 points that relax a cluster, with the search for lower states (first steps chosen on PET-MAD-S v1.6.0, corrected to them), in the DFT code, 2 runs (103 atoms): 701 to 1,198 s each on 16 vCPUs (AMD EPYC, Intel Xeon).", "search for a cluster's structures at the lone adatom's depth, on the learned potential PET-MAD-S v1.6.0, 3 runs (103 atoms): 142 to 185 s each on 16 vCPUs (AMD EPYC).", "search for a cluster's structures at the lone adatom's depth, on the learned potential PET-OMat-S v1.0.0, 3 runs (103 atoms): 128 to 213 s each on 16 vCPUs (AMD EPYC, Intel Xeon).", "r²SCAN+rVV10 points that relax a cluster, with the search for lower states (first steps chosen on PET-OMat-S v1.0.0, corrected to them), in the DFT code (103 atoms): 416 s on 16 vCPUs (Intel Xeon).", "r²SCAN+rVV10 points of a first look at a cluster (first steps chosen on PET-MAD-S v1.6.0, corrected to them), in the DFT code, 6 runs (103 atoms): 21 to 29 s each on one H100.", "r²SCAN+rVV10 points of a first look at a cluster (first steps chosen on PET-OMat-S v1.0.0, corrected to them), in the DFT code, 7 runs (103 atoms): 19 to 40 s each on one H100.", "r²SCAN+rVV10 points that relax a cluster (first steps chosen on PET-MAD-S v1.6.0, corrected to them), in the DFT code, 2 runs (103 atoms): 22 to 34 s each on one H100.", "r²SCAN+rVV10 points that relax a cluster (first steps chosen on PET-OMat-S v1.0.0, corrected to them), in the DFT code, 4 runs (103 atoms): 16 to 23 s each on one H100.", "PBEsol points that relax a cluster, with the search for lower states (first steps chosen on PET-OMat-S v1.0.0, corrected to them), in the DFT code (103 atoms): 164 s on 16 vCPUs (AMD EPYC).", "rev-vdW-DF2 points that relax a cluster, with the search for lower states (first steps chosen on PET-OMat-S v1.0.0, corrected to them), in the DFT code (103 atoms): 180 s on 16 vCPUs (Intel Xeon).", "HSE06+D3(BJ) single point of a cluster on its slab, with the search for lower states, in the DFT code (103 atoms): 68 s on one H100.", "r²SCAN+rVV10 single points of a cluster lifted off its slab, with the search for lower states, in the DFT code, 2 runs (4 atoms): 533 to 1,374 s each on 8 vCPUs (Intel Xeon).", "PBEsol points that relax a cluster, with the search for lower states, in the DFT code (103 atoms): 222 s on 16 vCPUs (Intel Xeon).", "rev-vdW-DF2 points that relax a cluster, with the search for lower states, in the DFT code (103 atoms): 181 s on 16 vCPUs (Intel Xeon).", "HSE06+D3(BJ) single point of a cluster on its slab, with the search for lower states, in the DFT code (103 atoms): 168 s on one H200.", "r²SCAN+rVV10 points that relax a cluster, with the search for lower states, in the DFT code (103 atoms): 40 s on one H100."]}